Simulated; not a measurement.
{"property": "how strain changes a point defect's energies", "host": "wurtzite GaN", "formula": "GaN", "defect": "a vacancy of N", "symbol": "v_N", "method": "Plane-wave PAW DFT, in a supercell of 300 sites with one k-point at Γ, Gaussian smearing of 0.01 eV and no symmetry, at 0 K and without vibrations, dispersion or spin–orbit coupling. Each charge starts from its own lowest site, structure and spin, which a search of many sites, rebonded shapes and random moves had found in r²SCAN and HSE06, without strain and with an older build. HSE06 relaxed the atoms to 0.005 eV/Å without strain, and to 0.01 at each strain of the series. DD-r²SCAN and r²SCAN each moved the atoms again, without strain. Each method has its own lattice and elastic constants, and its cutoff's middle is 510 eV in HSE06, 570 eV in DD-r²SCAN and 570 eV in r²SCAN. DD-r²SCAN is a dielectric-dependent global hybrid on r²SCAN, whose 18.4% of exact exchange is the inverse of r²SCAN's optical permittivity. G₀W₀ gives only the slope of the host's gap, on r²SCAN's orbitals and lattice and among 6×6×2 k-points, and warned that its gap or screening isn't converged. Each relaxed cell was searched for lower electronic states, with an open shell's net spin held. A strained one starts from the unstrained structure and magnetic order, so another form may come lower under strain. Dipoles come from the stress less the perfect supercell's, averaged over the defect's own symmetry. Charged formation energies have Kumagai and Oba's correction, with r²SCAN's static permittivity and its slope in the strain. Their dipoles take the band edge's own slope, in place of the program's estimated offset.", "known_error": "Against measurements, and as a share of their mean size, HSE06 missed the volumes of 12 dopants in Si, Ge, GaAs and diamond by 20% on average, the pressure shifts of 16 levels in Si, Ge, GaAs and InP by 19%, and the traceless dipoles of 6 defects in Si and diamond by 26%, with every clear sign right. Most of those levels' shifts are largely the band's own. No other host was checked, and so no oxide or nitride.", "definitions": "Strain and stress are positive in tension. The conventional cell's a lies along x and its b in the plane of x and y, and tensors are listed as xx, yy, zz, yz, xz and xy. The elastic dipole is minus the formation energy's slope in the strain, with the atoms' chemical potentials fixed. The relaxation volume is that energy's slope in the pressure, where 1 Å³ is 6.24 meV/GPa. It's the crystal's change of volume at a fixed number of sites. An atom's listed neighbours are only its nearest, and may leave out bonds that are over about a tenth longer. So these volumes and the series leave out the new site that a vacancy's atom may take elsewhere, which its formation volume and enthalpy would include. A charged defect's values depend on where its electrons go, and have the Fermi level tied to the valence band's top unless they name the conduction band. Where a strain splits either edge, dipoles and slopes take its mean, while the series takes the highest valence state and the lowest conduction one. Under biaxial strain the crystal is a film on the named plane with a free face, and under uniaxial stress a bar along the named direction with free sides, both by linear elasticity. Slopes are for the printed orientation under each equivalent plane or direction. The series takes at each sign the one that lowers the energy most, as if the defect could turn. Each charge is oriented and turned by itself, so the difference of two charges' printed slopes needn't be a level's. The values hold only for the printed form and its copies under the host's symmetry. Any form on an unlike site or along an unlike bond (basal instead of along c, or the reverse) wasn't strained, though it can lie close in energy and have slopes of the other sign.", "notes": [], "host_crystal": {"space_group": "P6_3mc", "a_b_c_Å": {"HSE06": [3.185, 3.185, 5.178], "DD-r²SCAN": [3.171, 3.171, 5.157], "r²SCAN": [3.184, 3.184, 5.184]}, "volume_per_atom_Å3": {"HSE06": 11.37, "DD-r²SCAN": 11.23, "r²SCAN": 11.38}, "bulk_modulus_GPa": {"HSE06": 199, "DD-r²SCAN": 209, "r²SCAN": 196}, "elastic_constants_in_HSE06_GPa": {"C11": 368, "C12": 134, "C13": 96, "C33": 402, "C44": 101, "C66": 117}, "band_gap_eV": {"HSE06": 3.22, "DD-r²SCAN": 3.81, "r²SCAN": 2.37}, "gap_under_pressure_meV_per_GPa": {"HSE06": 38.6, "DD-r²SCAN": 37.6, "r²SCAN": 35.7, "G₀W₀": 46.2}, "dipole_to_add_per_unit_charge_for_the_conduction_band_in_HSE06_eV": [5.9, 5.9, 11.2, 0.0, 0.0, 0.0]}, "states": [{"charge": 3, "net_spin_μB": 0, "structure_in_HSE06": {"point_group_within_0.1_Å": "3m", "in_words": "A site of N, which in the perfect crystal has 4 neighbours at a mean 1.95 Å, is empty, with 4 Ga at 2.38 to 2.47 Å from its middle. The host's other largest moves are Ga by 0.52 Å, Ga by 0.43 Å, Ga by 0.43 Å and Ga by 0.43 Å.", "nearest_atoms_Å": ["Ga 1.95 -1.12 0.78", "Ga 0.00 2.25 0.78", "Ga -1.95 -1.12 0.78", "Ga 0.00 0.00 -2.47"]}, "elastic_dipole_eV": {"HSE06": [18.7, 18.7, 8.3, 0.0, 0.0, 0.0], "DD-r²SCAN": [19.1, 19.1, 8.2, 0.0, 0.0, 0.0], "r²SCAN": [19.0, 19.0, 8.2, 0.0, 0.0, 0.0]}, "relaxation_volume_Å3": {"HSE06": 12.2, "DD-r²SCAN": 11.9, "r²SCAN": 12.6}, "relaxation_volume_with_the_Fermi_level_at_the_conduction_band_Å3": {"HSE06": 30.8, "DD-r²SCAN": 30.0, "r²SCAN": 29.7}, "slopes_of_the_formation_energy": {"meV_per_%_of_biaxial_strain": {"(0 0 1)": {"HSE06": -333, "DD-r²SCAN": -342, "r²SCAN": -342}}, "meV_per_%_of_strain_under_uniaxial_stress": {"[1 0 0], [1 1 0], [0 1 0]": {"HSE06": -113, "DD-r²SCAN": -115, "r²SCAN": -116}}}}, {"charge": 1, "net_spin_μB": 0, "structure_in_HSE06": {"point_group_within_0.1_Å": "3m", "in_words": "A site of N, which in the perfect crystal has 4 neighbours at a mean 1.95 Å, is empty, with 4 Ga at 1.97 to 2.01 Å from its middle.", "nearest_atoms_Å": ["Ga -1.61 0.93 0.65", "Ga 1.61 0.93 0.65", "Ga 0.00 -1.86 0.65", "Ga 0.00 0.00 -2.01"]}, "elastic_dipole_eV": {"HSE06": [-0.3, -0.3, -2.5, 0.0, 0.0, 0.0], "DD-r²SCAN": [-0.5, -0.5, -2.8, 0.0, 0.0, 0.0], "r²SCAN": [-0.2, -0.2, -2.5, 0.0, 0.0, 0.0]}, "relaxation_volume_Å3": {"HSE06": -0.8, "DD-r²SCAN": -1.0, "r²SCAN": -0.8}, "relaxation_volume_with_the_Fermi_level_at_the_conduction_band_Å3": {"HSE06": 5.3, "DD-r²SCAN": 5.1, "r²SCAN": 4.9}, "slopes_of_the_formation_energy": {"meV_per_%_of_biaxial_strain": {"(0 0 1)": {"HSE06": -6, "DD-r²SCAN": -4, "r²SCAN": -9}}, "meV_per_%_of_strain_under_uniaxial_stress": {"[1 0 0], [1 1 0], [0 1 0]": {"HSE06": -2, "DD-r²SCAN": -1, "r²SCAN": -3}}}}, {"charge": 0, "net_spin_μB": 1, "structure_in_HSE06": {"point_group_within_0.04_Å": "m", "in_words": "A site of N, which in the perfect crystal has 4 neighbours at a mean 1.95 Å, is empty, with 4 Ga at 1.87 to 1.91 Å from its middle. The largest moments, in μB, are 0.16 on Ga, 0.14 on Ga, 0.14 on Ga and 0.11 on Ga.", "nearest_atoms_Å": ["Ga 0.00 1.80 0.51", "Ga 1.47 -0.97 0.68", "Ga -1.47 -0.97 0.69", "Ga 0.00 0.12 -1.91"]}, "elastic_dipole_eV": {"HSE06": [-6.1, 1.0, -0.4, -4.0, 0.0, 0.0], "DD-r²SCAN": [-6.6, 0.7, -0.7, -4.2, 0.0, 0.0], "r²SCAN": [-6.2, 0.6, -0.3, -3.9, 0.0, 0.0]}, "relaxation_volume_Å3": {"HSE06": -1.5, "DD-r²SCAN": -1.7, "r²SCAN": -1.6}, "slopes_of_the_formation_energy": {"meV_per_%_of_biaxial_strain": {"(0 0 1)": {"HSE06": 49, "DD-r²SCAN": 56, "r²SCAN": 55}}, "meV_per_%_of_strain_under_uniaxial_stress": {"[1 0 0]": {"HSE06": 63, "DD-r²SCAN": 68, "r²SCAN": 63}, "[1 1 0], [0 1 0]": {"HSE06": -7, "DD-r²SCAN": -5, "r²SCAN": -4}}}}], "levels": [{"transition": "(+3/+1)", "notes": ["In r²SCAN it lies outside the gap."], "above_the_valence_band_eV": {"HSE06": 0.37, "DD-r²SCAN": 0.52, "r²SCAN": -0.2}, "growth_of_its_distance_from_the_valence_band_meV_per_GPa": {"HSE06": -41, "DD-r²SCAN": -40, "r²SCAN": -42}, "growth_of_its_distance_from_the_conduction_band_meV_per_GPa": {"HSE06": 79, "DD-r²SCAN": 78, "r²SCAN": 77}}, {"transition": "(+1/0)", "notes": ["In r²SCAN it lies outside the gap."], "above_the_valence_band_eV": {"HSE06": 3.14, "DD-r²SCAN": 3.32, "r²SCAN": 2.47}, "growth_of_its_distance_from_the_valence_band_meV_per_GPa": {"HSE06": -4, "DD-r²SCAN": -5, "r²SCAN": -5}, "growth_of_its_distance_from_the_conduction_band_meV_per_GPa": {"HSE06": 43, "DD-r²SCAN": 42, "r²SCAN": 41}}], "agreement_of_the_methods": "Each of the defect's volumes and slopes has 3 methods. Of the 14 that aren't close to zero, they agree on every sign, and their range is a median 6% of the largest size. They agree on the order of the charges' volumes.", "series_in_HSE06": {"hydrostatic_pressure": {"volume_change_%": [-1.5, 0.0, 1.5], "pressure_GPa": [3.09, 0.0, -2.88], "band_gap_eV": [3.341, 3.225, 3.11], "charge_+3": {"change_in_formation_energy_meV": [225, 0, -227], "the_same_at_the_conduction_band_meV": [573, 0, -572], "mean_distance_from_an_empty_site_of_N_to_its_neighbours_Å": [2.377, 2.401, 2.426]}, "charge_+1": {"change_in_formation_energy_meV": [-22, 0, 10], "the_same_at_the_conduction_band_meV": [94, 0, -105], "mean_distance_from_an_empty_site_of_N_to_its_neighbours_Å": [1.953, 1.977, 2.002]}, "charge_0": {"change_in_formation_energy_meV": [-34, 0, 21], "mean_distance_from_an_empty_site_of_N_to_its_neighbours_Å": [1.867, 1.889, 1.911]}, "(+3/+1)_above_the_valence_band_eV": [0.249, 0.372, 0.49], "(+1/0)_above_the_valence_band_eV": [3.131, 3.143, 3.154], "notes": ["At +1.5%, (+1/0) lies in the conduction band, so the charge 0 isn't stable in the gap there, though the supercell holds it."]}, "biaxial_strain_on_(0 0 1)": {"strain_%": [-2.0, -1.0, 0.0, 1.0, 2.0], "stress_GPa": [-9.77, -4.71, 0.0, 4.37, 8.4], "volume_change_per_unit_strain": 1.52, "band_gap_eV": [3.321, 3.282, 3.225, 3.094, 2.944], "rise_of_the_valence_top_beyond_its_mean_slope_meV": [15, 4, 0, 62, 137], "charge_+3": {"change_in_formation_energy_meV": [654, 331, 0, -161, -307], "the_same_at_the_conduction_band_meV": [942, 502, 0, -554, -1150], "mean_distance_from_an_empty_site_of_N_to_its_neighbours_Å": [2.346, 2.374, 2.401, 2.429, 2.456]}, "charge_+1": {"change_in_formation_energy_meV": [-33, -5, 0, 41, 67], "the_same_at_the_conduction_band_meV": [63, 52, 0, -90, -214], "mean_distance_from_an_empty_site_of_N_to_its_neighbours_Å": [1.934, 1.955, 1.977, 2.001, 2.024]}, "charge_0": {"change_in_formation_energy_meV": [-207, -74, 0, 28, 19], "mean_distance_from_an_empty_site_of_N_to_its_neighbours_Å": [1.851, 1.869, 1.889, 1.909, 1.93]}, "(+3/+1)_above_the_valence_band_eV": [0.029, 0.204, 0.372, 0.473, 0.559], "(+1/0)_above_the_valence_band_eV": [2.968, 3.074, 3.143, 3.13, 3.094], "notes": ["At +1% and +2%, (+1/0) lies in the conduction band, so the charge 0 isn't stable in the gap there, though the supercell holds it."]}, "uniaxial_stress_along_[1 0 0]_unless_another_is_named": {"strain_%": [-1.0, 0.0, 1.0], "stress_GPa": [-3.15, 0.0, 3.02], "volume_change_per_unit_strain": 0.52, "band_gap_eV": [3.206, 3.225, 3.166], "rise_of_the_valence_top_beyond_its_mean_slope_meV": [39, 0, 36], "charge_+3": {"change_in_formation_energy_meV": [224, 0, -13], "the_same_at_the_conduction_band_meV": [167, 0, -190], "mean_distance_from_an_empty_site_of_N_to_its_neighbours_Å": [2.392, 2.401, 2.411]}, "charge_+1": {"change_in_formation_energy_meV": [36, 0, 29], "the_same_at_the_conduction_band_meV": [18, 0, -30], "mean_distance_from_an_empty_site_of_N_to_its_neighbours_Å": [1.97, 1.977, 1.986]}, "charge_0": {"direction": ["[1 0 0]", null, "[1 1 0]"], "change_in_formation_energy_meV": [-68, 0, -14], "mean_distance_from_an_empty_site_of_N_to_its_neighbours_Å": [1.882, 1.889, 1.896]}, "(+3/+1)_above_the_valence_band_eV": [0.279, 0.372, 0.393], "(+1/0)_above_the_valence_band_eV": [3.038, 3.143, 3.1]}}, "run_times": ["HSE06 relaxation and search for lower states of the perfect supercell, in the DFT code (300 atoms): 44 s on one H100.", "HSE06 relaxation and search for lower states, in the DFT code, 3 runs (299 atoms): 47 to 68 s each on one H200.", "HSE06 relaxations and searches for lower states under strain of the perfect supercell, in the DFT code, 4 runs (300 atoms): 83 to 145 s each on one H200.", "HSE06 relaxations and searches for lower states under strain, in the DFT code, 3 runs (299 atoms): 308 to 316 s each on one H200.", "DD-r²SCAN relaxation and search for lower states of the perfect supercell, in the DFT code (300 atoms): 58 s on one H200.", "DD-r²SCAN relaxation and search for lower states, in the DFT code, 2 runs (299 atoms): 62 to 100 s each on one H200.", "DD-r²SCAN relaxation and search for lower states, in the DFT code (299 atoms): 66 s on one H100.", "r²SCAN relaxation and search for lower states of the perfect supercell, in the DFT code (300 atoms): 103 s on 32 vCPUs (AMD EPYC).", "r²SCAN relaxation and search for lower states, in the DFT code, 3 runs (299 atoms): 70 to 266 s each on 32 vCPUs (AMD EPYC)."]}